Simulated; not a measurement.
{"material": "P-4m2 Ga₂AsP(001) [zincblende (100)] on P4/nmm BiOCl(001)", "family": "junctions of semiconductors and insulators", "design": {"substrate": "BiOCl", "film": "Ga2AsP", "fit": 1}, "method": "One abrupt interface between two stoichiometric slabs in vacuum, at 0 K, with the film strained to the substrate. Indices are on the axes of each space group's standard setting. Each crystal was relaxed beforehand in r²SCAN+rVV10 in VASP. The learned potential PET-MAD ranked its faces and endings, and with D3 chose the arrangement, and but for magnetic metals and some other magnets set the film's thinning and inner displacements and each slab's far face, which DFT holds as they are. r²SCAN+rVV10 in our DFT code (PAW, 480 eV, dipole correction) relaxed up to 6 Å on each side of the interface, and the same atoms of each slab alone, for up to three pairs of endings. The values are those of the pair with the highest work of separation less the cost of its two cuts, which is the potential's less what the bare slabs gain in DFT. Band edges are those of the unstrained bulk crystals in HSE06, plus any spin–orbit shift, lined up by the atoms' potentials in each slab's middle, and followed to the interface along any field there. The spin–orbit shifts of BiOCl are HSE06's own, on that build. They're how far the whole zone's edges move, against the mean potential, when the coupling is turned on. The spin–orbit shifts of Ga₂AsP are from r²SCAN in VASP.", "check_against_measurements": {"summary": "The valence offsets were compared with published measurements on 103 pairs, whatever face was measured, and the conduction offsets on 40, many of them derived from measured gaps. They were 0.91 and 0.93 eV off (root mean square). Half of the valence offsets were within 0.38 eV, but 19 missed by over 1 eV, and the worst by 3.9 eV. Sorted afterwards, those with a face that is said to be made neutral by a partly filled plane, or with a warning of a field, did no better than predicting no change, and those with a gap of over 6 eV were about 1.2 eV off. The work and the dipole are unchecked. About a fifth of the library was added after this comparison: most of its magnets, ordered alloys and semimetals, every crystal of over 24 atoms, and those with Pr, Nd or a noble gas.", "properties": {"valence offset": {"bar": "missed, with a mean error in a change of 0.92 eV, against a bar of 0.35 and 1.76 for predicting no change", "least_change_taken_as_resolved": "0.95 eV"}, "conduction offset": {"bar": "missed, with a mean error in a change of 0.70 eV, against a bar of 0.35 and 1.42 for predicting no change", "least_change_taken_as_resolved": "0.95 eV"}}}, "warnings": ["Under this face, Ga₂AsP's ordered cell has planes with unlike shares of As and P, where a random alloy's are alike. So its bare levels and the values belong to this ordering and ending, and needn't be the alloy's.", "Ga₂AsP is a small ordered cell, which stands for a crystal whose mixed atoms are usually disordered. Its gap and band edges may differ from a random one's by a few tenths of an eV.", "Nothing tests how far the two crystals would react in time, or whether this interface could be grown. Other faces, endings or oxygen contents can give very different values."], "caution": "Some of these results are doubtful; see the notes after them.", "substrate": {"formula": "BiOCl", "space_group": "P4/nmm", "lattice_lengths_A": [3.893, 3.893, 7.352], "face": "(001)", "cells_in_the_ending": 1, "outer_planes_before_relaxing": "Cl, Bi at 1.3 Å, O₂ at 2.6 Å", "on_the_relaxed_bare_face": "each element's outermost atom lies at a depth of 0.0 Å for Cl, 1.4 Å for Bi and 2.6 Å for O", "hse06_gap_eV": 3.24, "r2scan_rvv10_gap_without_spin_orbit_coupling_eV": 3.0, "spin_orbit_coupling_included": true, "bare_ionisation_energy_eV": 8.22, "bare_electron_affinity_eV": 4.98}, "film": {"formula": "Ga2AsP", "space_group": "P-4m2", "lattice_lengths_A": [3.912, 3.912, 5.561], "face": "(001)", "cells_in_the_ending": 2, "outer_planes_before_relaxing": "Ga, P₂ at 1.3 Å, Ga₂ at 2.7 Å", "on_the_relaxed_bare_face": "each element's outermost atom lies at a depth of 0.0 Å for Ga, 0.2 Å for P and 3.1 Å for As", "note": "The lattice lengths are the unstrained crystal's, and the bare levels the strained film's.", "hse06_gap_eV": 1.76, "r2scan_rvv10_gap_without_spin_orbit_coupling_eV": 1.45, "spin_orbit_coupling_included": true, "bare_ionisation_energy_eV": 5.06, "bare_electron_affinity_eV": 3.3}, "fit": "2 cells of Ga₂AsP(001) on 2 of BiOCl(001), with [110] along [110], in 30.3 Å² and 68 atoms; the film is strained by −0.5% and −0.5% in the plane and +0.6% along its normal", "values": {"valence_offset_eV": 3.3, "conduction_offset_eV": 1.82, "work_of_separation_J_per_m2": 0.47, "shortest_distance_across_A": 2.83, "interface_dipole_eV": 0.14, "alignment": "a broken gap (type III), with the lower conduction edge in BiOCl and the higher valence edge in Ga₂AsP"}, "standard_errors": {"work_of_separation_J_per_m2": 0.02, "valence_offset_eV": 0.11, "conduction_offset_eV": 0.11, "interface_dipole_eV": 0.04, "shortest_distance_across_A": 0.04}, "definitions": {"valence_offset_eV": "The film's valence edge less the substrate's.", "conduction_offset_eV": "The film's conduction edge less the substrate's.", "work_of_separation_J_per_m2": "The energy to part the interface into two relaxed slabs, with the film still strained.", "shortest_distance_across_A": "The shortest distance between an atom of the substrate and one of the film.", "interface_dipole_eV": "How far joining raises the film's levels against the substrate's, from where a common vacuum level puts them.", "standard_errors": "Rough allowances for tied endings, a field in a slab, charge in r²SCAN's bands or a semimetal's gap on the k-mesh. They aren't statistical, and leave out the method's own error."}, "search": ["the learned potential PET-MAD, with D3's dispersion, relaxed 32 placings of 2 pairs of endings, and has a work of separation of 0.54 J/m² for this one", "BiOCl ends, before relaxing and in one cell of its face, in Cl, Bi at 1.3 Å, O₂ at 2.6 Å", "Ga₂AsP(001) is made neutral by a partly filled outer plane, and ends, before relaxing and in 2 cells of its face, in Ga, P₂ at 1.3 Å, Ga₂ at 2.7 Å", "Ga₂AsP's indices are on its ordered cell's axes, and its (001) is the (100) face of its parent zincblende"], "other_endings": null, "bonding": "shortest distance across 2.83 Å (Ga–Cl, the film's atom first); contacts within 1.17 times their covalent radii and 0.7 Å of both atoms' shortest: none", "structure": {"cell_A": [[3.893, 3.893, 0.0], [-3.893, 3.893, 0.0], [0.0, 0.0, 56.0]], "symbols": "Cl Bi O O Bi Cl Cl Bi O O Bi Cl Cl Bi O O Bi Cl Cl Bi O O Bi Cl Cl Bi O O Bi Cl Cl Bi O O Bi Cl Ga As As Ga Ga P P Ga Ga As As Ga Ga P P Ga Ga As As Ga Ga P P Ga Ga As As Ga Ga P P Ga", "substrate_atoms": 36, "positions_from_the_learned_potential_A": [[-1.95, 3.9, 6.9], [-0.0, 1.95, 8.27], [-0.0, 0.0, 9.53], [1.94, 1.95, 9.53], [-1.95, 3.9, 10.78], [0.0, 1.95, 12.11], [-1.95, 3.89, 14.29], [0.0, 1.95, 15.62], [0.0, 0.0, 16.88], [1.95, 1.95, 16.88], [-1.95, 3.89, 18.14], [0.0, 1.95, 19.47], [-1.95, 3.89, 21.64], [-0.0, 1.94, 22.91], [0.0, 0.0, 24.19], [1.95, 1.95, 24.19], [-1.94, 3.9, 25.41], [0.0, 2.07, 26.82], [1.95, 3.9, 6.9], [-0.0, 5.84, 8.27], [-0.0, 3.9, 9.53], [-1.95, 1.95, 9.53], [1.94, 3.9, 10.78], [-0.0, 5.84, 12.11], [1.95, 3.89, 14.29], [-0.0, 5.84, 15.62], [0.0, 3.89, 16.88], [-1.95, 1.95, 16.88], [1.95, 3.89, 18.14], [-0.0, 5.84, 19.47], [1.95, 3.89, 21.64], [-0.0, 5.85, 22.91], [-0.0, 3.9, 24.19], [-1.95, 1.95, 24.19], [1.94, 3.9, 25.41], [0.0, 5.72, 26.81], [-0.0, 7.78, 49.1], [-0.0, 2.27, 48.99], [-0.0, 5.51, 48.99], [1.94, 5.83, 47.46], [-1.95, 5.84, 47.46], [-1.95, 3.89, 46.08], [1.96, 3.89, 46.08], [0.0, 3.89, 44.74], [0.0, 7.78, 44.74], [0.0, 1.94, 43.29], [0.0, 5.83, 43.29], [1.95, 5.83, 41.84], [-1.94, 5.83, 41.84], [-1.94, 3.89, 40.5], [1.95, 3.89, 40.5], [0.0, 3.89, 39.15], [0.0, 7.78, 39.15], [0.0, 1.94, 37.7], [0.0, 5.83, 37.7], [1.95, 5.83, 36.25], [-1.94, 5.83, 36.25], [-1.94, 3.89, 34.9], [1.95, 3.89, 34.9], [0.0, 3.89, 33.54], [-3.89, 3.89, 33.54], [0.0, 1.95, 32.12], [0.0, 5.83, 32.12], [1.95, 5.84, 30.65], [-1.94, 5.84, 30.65], [-2.18, 3.89, 29.27], [2.18, 3.89, 29.27], [-0.0, 3.89, 28.84]], "relaxed_positions_A": [[-1.95, 3.9, 6.9], [-0.0, 1.95, 8.27], [-0.0, 0.0, 9.53], [1.94, 1.95, 9.53], [-1.95, 3.9, 10.78], [0.0, 1.95, 12.11], [-1.95, 3.89, 14.29], [0.0, 1.95, 15.62], [0.0, 0.0, 16.88], [1.95, 1.95, 16.88], [-1.95, 3.89, 18.14], [0.0, 1.95, 19.47], [-1.95, 3.89, 21.64], [0.0, 1.95, 22.98], [0.0, 0.0, 24.23], [1.95, 1.95, 24.23], [-1.94, 3.89, 25.48], [0.0, 2.02, 26.8], [1.95, 3.9, 6.9], [-0.0, 5.84, 8.27], [-0.0, 3.9, 9.53], [-1.95, 1.95, 9.53], [1.94, 3.9, 10.78], [0.0, 5.84, 12.11], [1.95, 3.89, 14.29], [0.0, 5.84, 15.62], [0.0, 3.89, 16.88], [-1.95, 1.95, 16.88], [1.95, 3.89, 18.14], [0.0, 5.84, 19.47], [1.95, 3.89, 21.64], [0.0, 5.84, 22.98], [-0.0, 3.89, 24.23], [-1.95, 1.95, 24.23], [1.95, 3.89, 25.48], [-0.0, 5.77, 26.8], [-0.0, 7.79, 49.06], [-0.01, 2.28, 48.95], [-0.0, 5.51, 48.95], [1.94, 5.84, 47.42], [-1.95, 5.84, 47.42], [-1.95, 3.89, 46.04], [1.95, 3.89, 46.04], [0.0, 3.89, 44.7], [0.0, 7.78, 44.7], [0.0, 1.95, 43.25], [0.0, 5.84, 43.25], [1.95, 5.84, 41.8], [-1.95, 5.84, 41.8], [-1.95, 3.89, 40.46], [1.95, 3.89, 40.46], [0.0, 3.89, 39.11], [0.0, 7.78, 39.11], [0.0, 1.95, 37.66], [0.0, 5.84, 37.66], [1.95, 5.84, 36.21], [-1.95, 5.84, 36.21], [-1.95, 3.89, 34.86], [1.95, 3.89, 34.86], [0.0, 3.89, 33.52], [-3.89, 3.89, 33.51], [0.0, 1.95, 32.08], [0.0, 5.83, 32.08], [1.95, 5.84, 30.62], [-1.95, 5.84, 30.62], [-2.18, 3.89, 29.21], [2.18, 3.89, 29.21], [0.0, 3.89, 28.91]], "largest_force_eV_per_A": 0.058}, "notes_on_the_results": {"warnings": ["Ga₂AsP's bare levels, and so the dipole, are those of its partly filled plane, and may be far from a real surface's. So may the line-up, where the crystals hardly bond.", "The gap is broken only by edges that were corrected afterwards, with no charge allowed to follow.", "The comparison with measurements had no search of the whole zone, and took every spin–orbit shift from r²SCAN, so it doesn't test how the edges of BiOCl are found here.", "Another pair of endings ties with the first, in this ranking or in the potential's alone, so its values could have come first."], "why_null": "Values of other_endings that aren't known to be sound are left out."}, "run_times": ["structure search with the learned potential PET-MAD and D3 (68 atoms): 140 s on 16 vCPUs (Intel Xeon).", "r²SCAN+rVV10 potentials and edges of a bulk crystal in our DFT code, 2 runs (4 to 6 atoms): 4 to 7 s each on 16 vCPUs (AMD EPYC, Intel Xeon).", "HSE06 band edges of a bulk crystal in our DFT code, 2 runs (4 to 6 atoms): 6 s each on 16 vCPUs (AMD EPYC).", "r²SCAN+rVV10 relaxation of a slab in our DFT code, 5 runs (32 to 68 atoms): 37 to 278 s each on 16 vCPUs (AMD EPYC, Intel Xeon).", "r²SCAN+rVV10 single point of a slab in our DFT code, 5 runs (32 to 68 atoms): 25 to 106 s each on 16 vCPUs (AMD EPYC, Intel Xeon).", "HSE06 band edges of BiOCl, at listed points and over the zone, in our DFT code (6 atoms): 12 s on 16 vCPUs (AMD EPYC).", "HSE06 band edges of BiOCl over the zone, without and with spin–orbit coupling, each started from r²SCAN, in our DFT code (6 atoms): 32 s on 16 vCPUs (Intel Xeon).", "HSE06 band edges of Ga₂AsP, at listed points and over the zone, in our DFT code (4 atoms): 11 s on 16 vCPUs (Intel Xeon)."]}